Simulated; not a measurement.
{"material": "F-43m ZnS(110) on Ibam Ba₂ZnBi₂(011)", "family": "junctions of semiconductors and insulators", "design": {"substrate": "Ba2ZnBi2", "film": "ZnS", "fit": 1}, "method": "One abrupt interface between two stoichiometric slabs in vacuum, at 0 K, with the film strained to the substrate. Indices are on the axes of each space group's standard setting. Each crystal was relaxed beforehand in r²SCAN+rVV10 in VASP. The learned potential PET-MAD ranked its faces and endings, and with D3 chose the arrangement, and but for magnetic metals and some other magnets set the film's thinning and inner displacements and each slab's far face, which DFT holds as they are. r²SCAN+rVV10 in our DFT code (PAW, 480 eV, dipole correction) relaxed up to 6 Å on each side of the interface, and the same atoms of each slab alone, for up to three pairs of endings. The values are those of the pair with the highest work of separation less the cost of its two cuts, which is the potential's less what the bare slabs gain in DFT. Band edges are those of the unstrained bulk crystals in HSE06, plus any spin–orbit shift from r²SCAN in VASP, lined up by the atoms' potentials in each slab's middle, and followed to the interface along any field there.", "check_against_measurements": {"summary": "The valence offsets were compared with published measurements on 103 pairs, whatever face was measured, and the conduction offsets on 40, many of them derived from measured gaps. They were 0.91 and 0.93 eV off (root mean square). Half of the valence offsets were within 0.38 eV, but 19 missed by over 1 eV, and the worst by 3.9 eV. Sorted afterwards, those with a face that is said to be made neutral by a partly filled plane, or with a warning of a field, did no better than predicting no change, and those with a gap of over 6 eV were about 1.2 eV off. The work and the dipole are unchecked. About a fifth of the library was added after this comparison: most of its magnets, ordered alloys and semimetals, every crystal of over 24 atoms, and those with Pr, Nd or a noble gas.", "properties": {"valence offset": {"bar": "missed, with a mean error in a change of 0.92 eV, against a bar of 0.35 and 1.76 for predicting no change", "least_change_taken_as_resolved": "0.95 eV"}, "conduction offset": {"bar": "missed, with a mean error in a change of 0.70 eV, against a bar of 0.35 and 1.42 for predicting no change", "least_change_taken_as_resolved": "0.95 eV"}}}, "known_limit": "Our DFT code often warns that a k-mesh, which is shifted off Γ, lacks the crystal's symmetry. For 107 bulk crystals with that warning, the HSE06 gaps were within 0.1 eV of VASP's. Its effect on the slabs is untested.", "warnings": ["Spin–orbit coupling may close or invert Ba₂ZnBi₂'s gap, which these edges don't allow for, so they may be out by a few tenths of an eV.", "Nothing tests how far the two crystals would react in time, or whether this interface could be grown. Other faces, endings or oxygen contents can give very different values."], "caution": "Some of these results are doubtful; see the notes after them.", "substrate": {"formula": "Ba2ZnBi2", "space_group": "Ibam", "lattice_lengths_A": [7.304, 14.387, 7.094], "face": "(011)", "cells_in_the_ending": 1, "outer_planes_before_relaxing": "BaBi, Zn at 0.9 Å, BaBi at 1.7 Å", "on_the_relaxed_bare_face": "each element's outermost atom lies at a depth of 0.0 Å for Bi, 0.2 Å for Ba and 0.9 Å for Zn", "hse06_gap_eV": 0.03, "r2scan_rvv10_gap_without_spin_orbit_coupling_eV": 0.37, "spin_orbit_coupling_included": true, "bare_ionisation_energy_eV": 3.21, "bare_electron_affinity_eV": 3.18}, "film": {"formula": "ZnS", "space_group": "F-43m", "lattice_lengths_A": [5.37, 5.37, 5.37], "face": "(110)", "cells_in_the_ending": 1, "outer_planes_before_relaxing": "ZnS, ZnS at 1.9 Å", "on_the_relaxed_bare_face": "each element's outermost atom lies at a depth of 0.0 Å for S and 0.6 Å for Zn", "note": "The lattice lengths are the unstrained crystal's, and the bare levels the strained film's.", "hse06_gap_eV": 3.4, "r2scan_rvv10_gap_without_spin_orbit_coupling_eV": 2.7, "spin_orbit_coupling_included": true, "bare_ionisation_energy_eV": 6.79, "bare_electron_affinity_eV": 3.38}, "fit": "6 cells of ZnS(110) on 2 of Ba₂ZnBi₂(011), with [1-10] along [100], in 117.2 Å² and 190 atoms; the film is strained by −0.4% and −3.8% in the plane and +1.4% along its normal", "values": {"valence_offset_eV": -3.17, "conduction_offset_eV": 0.2, "work_of_separation_J_per_m2": 0.56, "shortest_distance_across_A": 2.66, "interface_dipole_eV": 0.41, "alignment": "straddling (type I), with the lower conduction edge in Ba₂ZnBi₂ and the higher valence edge in Ba₂ZnBi₂"}, "standard_errors": {}, "definitions": {"valence_offset_eV": "The film's valence edge less the substrate's.", "conduction_offset_eV": "The film's conduction edge less the substrate's.", "work_of_separation_J_per_m2": "The energy to part the interface into two relaxed slabs, with the film still strained.", "shortest_distance_across_A": "The shortest distance between an atom of the substrate and one of the film.", "interface_dipole_eV": "How far joining raises the film's levels against the substrate's, from where a common vacuum level puts them."}, "search": ["the learned potential PET-MAD, with D3's dispersion, relaxed 32 placings, and has a work of separation of 0.60 J/m² for this one", "Ba₂ZnBi₂ ends, before relaxing and in one cell of its face, in BaBi, Zn at 0.9 Å, BaBi at 1.7 Å", "ZnS ends, before relaxing and in one cell of its face, in ZnS, ZnS at 1.9 Å"], "other_endings": [], "bonding": "shortest distance across 2.66 Å (Zn–Bi, the film's atom first); contacts within 1.17 times their covalent radii and 0.7 Å of both atoms' shortest: Zn–Bi 1.7 per nm² at 2.66–2.73 Å, S–Ba 5.1 per nm² at 3.22–3.51 Å, Zn–Ba 2.6 per nm² at 3.39–3.88 Å", "structure": {"cell_A": [[7.304, 0.0, 0.0], [0.0, 16.041, 0.0], [0.0, 0.0, 53.76]], "symbols": "Bi Ba Zn Ba Bi Bi Ba Zn Ba Bi Bi Ba Zn Ba Bi Bi Ba Zn Ba Bi Bi Ba Zn Ba Bi Bi Ba Zn Ba Bi Bi Ba Zn Ba Bi Bi Ba Zn Ba Bi Bi Ba Zn Ba Bi Bi Ba Zn Ba Bi Bi Ba Zn Ba Bi Bi Ba Zn Ba Bi Bi Ba Zn Ba Bi Bi Ba Zn Ba Bi Zn S Zn S Zn S Zn S Zn S Zn S Zn S Zn S Zn S Zn S Zn S Zn S Zn S Zn S Zn S Zn S Zn S Zn S Zn S Zn S Zn S Zn S Zn S Zn S Zn S Zn S Zn S Zn S Zn S Zn S Zn S Zn S Zn S Zn S Zn S Zn S Zn S Zn S Zn S Zn S Zn S Zn S Zn S Zn S Zn S Zn S Zn S Zn S Zn S Zn S Zn S Zn S Zn S Zn S Zn S Zn S Zn S Zn S Zn S Zn S", "substrate_atoms": 70, "positions_from_the_learned_potential_A": [[5.77, 3.57, 6.55], [2.05, 3.3, 6.84], [6.79, 5.76, 7.56], [5.77, 0.45, 8.28], [2.15, 0.1, 8.41], [1.48, 5.23, 9.74], [5.04, 4.83, 10.04], [7.27, 7.41, 10.71], [1.51, 1.92, 11.46], [5.18, 1.63, 11.6], [5.78, 6.74, 13.04], [2.14, 6.45, 13.18], [3.65, 0.96, 13.91], [5.79, 3.49, 14.64], [2.12, 3.2, 14.79], [5.18, 0.29, 16.22], [5.16, 8.02, 16.36], [3.65, 2.53, 17.09], [1.51, 5.06, 17.82], [5.18, 4.77, 17.97], [2.12, 1.86, 19.4], [5.79, 1.57, 19.55], [3.65, 4.1, 20.28], [5.79, 6.63, 21.0], [2.12, 6.34, 21.15], [5.17, 3.48, 22.62], [1.52, 3.17, 22.79], [3.61, 5.71, 23.5], [5.12, 0.17, 24.01], [5.2, 7.85, 24.36], [2.09, 5.24, 25.85], [5.69, 4.73, 26.04], [3.24, 7.66, 26.42], [1.97, 2.08, 27.51], [5.63, 1.45, 27.33], [2.12, 11.59, 6.55], [5.7, 11.32, 6.84], [3.14, 13.78, 7.56], [2.12, 8.47, 8.28], [5.8, 8.12, 8.41], [5.13, 13.25, 9.74], [1.38, 12.85, 10.04], [3.62, 15.43, 10.71], [5.16, 9.94, 11.46], [1.53, 9.65, 11.6], [2.12, 14.76, 13.04], [5.79, 14.47, 13.18], [0.0, 8.98, 13.91], [2.14, 11.51, 14.64], [5.78, 11.22, 14.79], [1.53, 8.31, 16.22], [1.51, 16.04, 16.36], [0.0, 10.55, 17.09], [5.16, 13.08, 17.82], [1.53, 12.79, 17.97], [5.78, 9.88, 19.4], [2.14, 9.59, 19.55], [0.0, 12.12, 20.28], [2.14, 14.65, 21.0], [5.78, 14.36, 21.15], [1.51, 11.51, 22.5], [5.1, 11.3, 22.87], [0.28, 13.63, 23.73], [1.38, 8.31, 23.9], [1.62, 15.98, 24.49], [6.05, 13.0, 25.87], [2.62, 13.51, 27.0], [6.99, 15.39, 26.44], [6.05, 9.79, 27.17], [2.38, 10.21, 26.67], [0.53, 7.53, 46.61], [2.36, 6.42, 47.21], [6.01, 10.6, 45.23], [0.53, 9.2, 45.1], [0.53, 7.9, 43.18], [6.01, 6.5, 43.24], [2.36, 5.23, 41.29], [0.53, 9.19, 41.29], [0.53, 7.91, 39.37], [2.36, 6.52, 39.37], [6.01, 10.58, 37.44], [0.53, 9.19, 37.44], [0.53, 7.91, 35.52], [6.01, 6.52, 35.52], [6.02, 10.59, 33.66], [0.55, 9.22, 33.62], [0.53, 7.93, 31.72], [6.0, 6.52, 31.82], [6.02, 10.13, 30.53], [0.47, 8.99, 29.72], [0.53, 2.18, 46.61], [2.36, 1.07, 47.21], [6.01, 5.25, 45.23], [0.53, 3.85, 45.1], [0.53, 2.55, 43.18], [6.01, 1.15, 43.24], [2.36, 15.93, 41.29], [0.53, 3.85, 41.29], [0.53, 2.56, 39.37], [2.36, 1.17, 39.37], [6.01, 5.23, 37.44], [0.53, 3.85, 37.44], [0.53, 2.56, 35.52], [6.01, 1.17, 35.52], [6.01, 5.17, 33.7], [0.54, 3.8, 33.56], [0.47, 2.53, 31.62], [6.0, 1.11, 31.59], [5.92, 4.92, 30.3], [0.48, 3.88, 29.66], [0.53, 12.88, 46.61], [2.36, 11.76, 47.21], [6.01, 15.94, 45.23], [0.53, 14.55, 45.1], [0.53, 13.24, 43.18], [6.01, 11.84, 43.24], [2.36, 10.58, 41.29], [0.53, 14.54, 41.29], [0.53, 13.26, 39.37], [2.36, 11.87, 39.37], [6.01, 15.93, 37.44], [0.53, 14.54, 37.44], [0.53, 13.26, 35.52], [6.01, 11.87, 35.52], [6.01, 15.91, 33.58], [0.55, 14.51, 33.51], [0.61, 13.28, 31.49], [6.04, 11.95, 31.77], [5.99, 15.98, 29.49], [0.57, 14.53, 29.49], [4.18, 7.53, 46.61], [6.01, 6.42, 47.21], [2.36, 10.6, 45.23], [4.18, 9.2, 45.1], [4.19, 7.9, 43.18], [2.36, 6.5, 43.24], [6.01, 5.23, 41.29], [4.19, 9.19, 41.29], [4.19, 7.91, 39.37], [6.01, 6.52, 39.37], [2.36, 10.58, 37.44], [4.19, 9.19, 37.44], [4.19, 7.91, 35.52], [2.36, 6.52, 35.52], [2.35, 10.67, 33.51], [4.17, 9.24, 33.62], [4.2, 7.94, 31.73], [2.36, 6.57, 31.82], [2.37, 10.33, 29.41], [4.27, 9.0, 29.72], [4.18, 2.18, 46.61], [6.01, 1.07, 47.21], [2.36, 5.25, 45.23], [4.18, 3.85, 45.1], [4.19, 2.55, 43.18], [2.36, 1.15, 43.24], [6.01, 15.93, 41.29], [4.19, 3.85, 41.29], [4.19, 2.56, 39.37], [6.01, 1.17, 39.37], [2.36, 5.23, 37.44], [4.19, 3.85, 37.44], [4.19, 2.56, 35.52], [2.36, 1.17, 35.52], [2.37, 5.18, 33.68], [4.19, 3.8, 33.55], [4.23, 2.55, 31.58], [2.36, 1.21, 31.66], [2.3, 5.04, 30.24], [4.09, 3.87, 29.59], [4.18, 12.88, 46.61], [6.01, 11.76, 47.21], [2.36, 15.94, 45.23], [4.18, 14.55, 45.1], [4.19, 13.24, 43.18], [2.36, 11.84, 43.24], [6.01, 10.58, 41.29], [4.19, 14.54, 41.29], [4.19, 13.26, 39.37], [6.01, 11.87, 39.37], [2.36, 15.93, 37.44], [4.19, 14.54, 37.44], [4.19, 13.26, 35.52], [2.36, 11.87, 35.52], [2.36, 15.91, 33.63], [4.17, 14.51, 33.55], [4.13, 13.21, 31.6], [2.35, 11.76, 31.44], [2.43, 15.49, 30.27], [4.25, 14.4, 29.62]], "relaxed_positions_A": [[5.77, 3.57, 6.55], [2.05, 3.3, 6.84], [6.79, 5.76, 7.56], [5.77, 0.45, 8.28], [2.15, 0.1, 8.41], [1.48, 5.23, 9.74], [5.04, 4.83, 10.04], [7.27, 7.41, 10.71], [1.51, 1.92, 11.46], [5.18, 1.63, 11.6], [5.78, 6.74, 13.04], [2.14, 6.45, 13.18], [3.65, 0.96, 13.91], [5.79, 3.49, 14.64], [2.12, 3.2, 14.79], [5.18, 0.29, 16.22], [5.16, 8.02, 16.36], [3.65, 2.53, 17.09], [1.51, 5.06, 17.82], [5.18, 4.77, 17.97], [2.12, 1.86, 19.4], [5.79, 1.57, 19.55], [3.65, 4.1, 20.28], [5.79, 6.63, 21.0], [2.12, 6.34, 21.15], [5.17, 3.48, 22.63], [1.51, 3.17, 22.74], [3.6, 5.71, 23.5], [5.11, 0.18, 24.0], [5.18, 7.88, 24.35], [2.11, 5.21, 25.87], [5.71, 4.76, 25.98], [3.28, 7.62, 26.47], [2.0, 2.05, 27.46], [5.67, 1.5, 27.34], [2.12, 11.59, 6.55], [5.7, 11.32, 6.84], [3.14, 13.78, 7.56], [2.12, 8.47, 8.28], [5.8, 8.12, 8.41], [5.13, 13.25, 9.74], [1.38, 12.85, 10.04], [3.62, 15.43, 10.71], [5.16, 9.94, 11.46], [1.53, 9.65, 11.6], [2.12, 14.76, 13.04], [5.79, 14.47, 13.18], [0.0, 8.98, 13.91], [2.14, 11.51, 14.64], [5.78, 11.22, 14.79], [1.53, 8.31, 16.22], [1.51, 16.04, 16.36], [0.0, 10.55, 17.09], [5.16, 13.08, 17.82], [1.53, 12.79, 17.97], [5.78, 9.88, 19.4], [2.14, 9.59, 19.55], [0.0, 12.12, 20.28], [2.14, 14.65, 21.0], [5.78, 14.36, 21.15], [1.52, 11.51, 22.52], [5.11, 11.31, 22.81], [0.22, 13.65, 23.69], [1.4, 8.31, 23.9], [1.61, 16.02, 24.47], [5.99, 13.03, 25.86], [2.57, 13.49, 26.94], [6.97, 15.42, 26.43], [6.04, 9.83, 27.14], [2.4, 10.17, 26.69], [0.52, 7.52, 46.63], [2.35, 6.4, 47.23], [6.01, 10.58, 45.25], [0.53, 9.19, 45.12], [0.53, 7.88, 43.2], [6.01, 6.49, 43.26], [2.36, 5.22, 41.31], [0.53, 9.18, 41.31], [0.53, 7.9, 39.38], [2.36, 6.51, 39.38], [6.01, 10.57, 37.46], [0.53, 9.18, 37.46], [0.53, 7.9, 35.53], [6.01, 6.51, 35.53], [6.02, 10.58, 33.66], [0.54, 9.21, 33.64], [0.51, 7.91, 31.73], [5.99, 6.5, 31.83], [6.01, 10.09, 30.52], [0.47, 8.97, 29.73], [0.52, 2.17, 46.63], [2.35, 1.06, 47.23], [6.01, 5.24, 45.25], [0.53, 3.84, 45.12], [0.53, 2.54, 43.2], [6.01, 1.14, 43.26], [2.36, 15.92, 41.31], [0.53, 3.83, 41.31], [0.53, 2.55, 39.38], [2.36, 1.16, 39.38], [6.01, 5.22, 37.46], [0.53, 3.83, 37.46], [0.53, 2.55, 35.53], [6.01, 1.16, 35.53], [6.0, 5.15, 33.7], [0.53, 3.78, 33.58], [0.47, 2.52, 31.61], [6.0, 1.09, 31.6], [5.95, 4.92, 30.27], [0.52, 3.86, 29.66], [0.52, 12.86, 46.63], [2.35, 11.75, 47.23], [6.01, 15.93, 45.25], [0.53, 14.53, 45.12], [0.53, 13.23, 43.2], [6.01, 11.83, 43.26], [2.36, 10.57, 41.31], [0.53, 14.53, 41.31], [0.53, 13.24, 39.38], [2.36, 11.85, 39.38], [6.01, 15.92, 37.46], [0.53, 14.53, 37.46], [0.53, 13.24, 35.53], [6.01, 11.85, 35.53], [6.01, 15.9, 33.57], [0.54, 14.5, 33.55], [0.6, 13.26, 31.51], [6.03, 11.92, 31.77], [5.98, 15.99, 29.48], [0.55, 14.5, 29.53], [4.17, 7.52, 46.63], [6.0, 6.4, 47.23], [2.35, 10.58, 45.25], [4.18, 9.19, 45.12], [4.18, 7.88, 43.2], [2.35, 6.49, 43.26], [6.01, 5.22, 41.31], [4.18, 9.18, 41.31], [4.18, 7.9, 39.38], [6.01, 6.51, 39.38], [2.36, 10.57, 37.46], [4.18, 9.18, 37.46], [4.18, 7.9, 35.53], [2.36, 6.51, 35.53], [2.35, 10.65, 33.52], [4.17, 9.22, 33.64], [4.19, 7.93, 31.73], [2.35, 6.56, 31.83], [2.33, 10.34, 29.42], [4.23, 8.99, 29.72], [4.17, 2.17, 46.63], [6.0, 1.06, 47.23], [2.35, 5.24, 45.25], [4.18, 3.84, 45.12], [4.18, 2.54, 43.2], [2.35, 1.14, 43.26], [6.01, 15.92, 41.31], [4.18, 3.83, 41.31], [4.18, 2.55, 39.38], [6.01, 1.16, 39.38], [2.36, 5.22, 37.46], [4.18, 3.83, 37.46], [4.18, 2.55, 35.53], [2.36, 1.16, 35.53], [2.36, 5.17, 33.67], [4.18, 3.78, 33.57], [4.23, 2.53, 31.57], [2.36, 1.19, 31.67], [2.33, 5.04, 30.22], [4.11, 3.84, 29.61], [4.17, 12.86, 46.63], [6.0, 11.75, 47.23], [2.35, 15.93, 45.25], [4.18, 14.53, 45.12], [4.18, 13.23, 43.2], [2.35, 11.83, 43.26], [6.01, 10.57, 41.31], [4.18, 14.53, 41.31], [4.18, 13.24, 39.38], [6.01, 11.85, 39.38], [2.36, 15.92, 37.46], [4.18, 14.53, 37.46], [4.18, 13.24, 35.53], [2.36, 11.85, 35.53], [2.35, 15.9, 33.63], [4.17, 14.49, 33.56], [4.13, 13.2, 31.58], [2.35, 11.75, 31.47], [2.41, 15.47, 30.27], [4.24, 14.39, 29.61]], "largest_force_eV_per_A": 0.019}, "notes_on_the_results": {"warnings": ["The joined cell has rearranged, moving an atom of Ba in Ba₂ZnBi₂ by 1.3 Å, and another search could end elsewhere."]}, "run_times": ["structure search with the learned potential PET-MAD and D3 (190 atoms): 445 s on 16 vCPUs (AMD EPYC).", "r²SCAN+rVV10 potentials and edges of a bulk crystal in our DFT code, 2 runs (2 to 10 atoms): 4 to 13 s each on 16 vCPUs (AMD EPYC).", "HSE06 band edges of a bulk crystal in our DFT code, 2 runs (2 to 10 atoms): 9 to 21 s each on 16 vCPUs (AMD EPYC, Intel Xeon).", "r²SCAN+rVV10 relaxation of a slab in our DFT code, 3 runs (70 to 190 atoms): 60 to 623 s each on 16 vCPUs (Intel Xeon).", "r²SCAN+rVV10 single point of a slab in our DFT code (190 atoms): 269 s on 60 vCPUs (Intel Xeon).", "r²SCAN+rVV10 single point of a slab in our DFT code, 2 runs (70 to 120 atoms): 99 to 161 s each on 16 vCPUs (Intel Xeon)."]}